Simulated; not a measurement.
{"formula": "YRhAl", "space_group": "Pnma", "property": "Bader charges", "method": {"name": "r²SCAN, with Bader's analysis of the density", "program": "our DFT code", "known_error": "In our tests on over 100 crystals, our DFT code's and VASP's mean charges of an element differed by 0.01 e in the median, and by about 0.3 e at most, in perchlorates, where our DFT code's match a calculation with all the electrons."}, "notes": ["Sites are numbered by element in the order of the structure's list, and are given only where an element's atoms differ by 0.05 e or more.", "A Bader charge is not an oxidation state: in a salt it's usually smaller, and in an alloy it also counts how the atoms share the space.", "Our own script averages the atoms' charges, and gives any maximum of the density on a bond between two like atoms of a non-metal or metalloid to those atoms.", "Electrons between the atoms, as in an electride, count as an atom's unless the density has a maximum there."], "structure": {"cell": {"a": 6.935, "b": 4.203, "c": 15.687}, "sites": [["Y", "4c", 0.0298, 0.25, 0.2189], ["Y", "4c", 0.157, 0.25, 0.4394], ["Rh", "4c", 0.23, 0.25, 0.0693], ["Rh", "4c", 0.263, 0.25, 0.8154], ["Al", "4c", 0.0044, 0.25, 0.938], ["Al", "4c", 0.1412, 0.25, 0.6481]], "relaxed_in": "r²SCAN", "starting_structure": "a guess, made by putting other elements into another crystal's structure, and relaxing or resizing it with learned potentials"}, "values": {"mean_charges_e": {"Y": 1.62, "Rh": -2.81, "Al": 1.18}, "charges_of_unlike_sites_e": {"Rh1": -3.16, "Rh2": -2.46, "Al1": 1.28, "Al2": 1.08}, "mean_basin_volumes_Å3": {"Y": 15.3, "Rh": 30.9, "Al": 11.0}}, "ground_state": {"method": "r²SCAN", "program": "our DFT code", "energy_above_hull_meV_per_atom": 17, "magnetic_order": "none"}, "notes_on_the_results": {"notes": ["The remaining notes are on the crystal's structure and ground state.", "The crystal lies 17 meV per atom above another structure of this formula, one built by analogy with a form of HoRhAl, in space group Pnma too but with its atoms arranged differently."]}, "run_times": {"this_property": ["Our DFT code, r²SCAN single point with Bader charges (24 atoms, 216 k-points): 70 s on 16 vCPUs (Intel Xeon)."]}}